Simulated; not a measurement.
{"series": "Adsorption of the compounds MF3 on Si(100)-(2×1), with one OH and one H on each dimer, and every OH on the same side of the row", "what_changes": "the central atom M", "about": "These values are gathered from the members' own records, and the series may have further members that aren't given here. A pair of members is compared in the methods that have both. The methods disagree on it if two put it in opposite orders, each by more than any stated margin, and it's otherwise too close to tell if one is within that margin. Signs are counted likewise. A percentage is null where the mean size is within the margin. Agreement between methods doesn't show that they're right.", "quantities": [{"quantity": "adsorption energy, in eV", "methods_and_checks": ["Plane-wave PAW DFT, with one adsorbate in a periodic slab's cell. A learned potential proposed the poses, r²SCAN+rVV10 relaxed the best, and the other functionals took its lowest structure, which they relaxed again on metals and left as it was elsewhere, so another form may be lower in them. Each value is for the lowest structure found in which the adsorbate stays whole, counted from the clean slab and the free adsorbate, and is negative for binding. A member that reacted in every start, or in effect in its lowest structure, is missing. Reactions weren't searched for and no barrier was calculated, so a member with no remark on a lower product may be only metastable too. Members can also differ in their cell, as each one's coverage shows, and unlike surfaces in their slab's thickness and in how fully they're ended."], "members": [{"member": "BF3", "note": "0.8 per nm²; B bonded to the surface's O at 1.59 Å, hydrogen-bonded; counted from a metastable form of the clean slab; its class is unchecked against measurements", "r²SCAN+rVV10": -0.95, "rev-vdW-DF2": -0.83, "RPBE-D3": -0.59, "HSE06-D3": -0.85, "ωB97M-V": -0.94}, {"member": "NF3", "note": "0.8 per nm²; no bond to the surface; counted from a metastable form of the clean slab; the search also met a lower product of a reaction, at -10.48 eV in r²SCAN+rVV10; its class is unchecked against measurements", "r²SCAN+rVV10": -0.23, "rev-vdW-DF2": -0.15, "RPBE-D3": -0.07, "HSE06-D3": -0.11, "ωB97M-V": -0.21}, {"member": "ClF3", "note": "0.8 per nm²; Cl partly bonded to the surface's O at 2.27 Å, hydrogen-bonded; counted from a metastable form of the clean slab; the search also met a lower product of a reaction, at -11.18 eV in r²SCAN+rVV10; its class is unchecked against measurements", "r²SCAN+rVV10": -0.73, "rev-vdW-DF2": -0.76, "RPBE-D3": -0.6, "HSE06-D3": -0.49, "ωB97M-V": -0.45}], "agreement": {"margin": 0.05, "all methods": {"on_each_member's_sign": {"agree": 3, "disagree": 0}, "on_each_pair's_order": {"agree": 2, "disagree": 0, "too_close_to_tell": 1}}, "rev-vdW-DF2 against r²SCAN+rVV10": {"on_each_member's_sign": {"agree": 3, "disagree": 0}, "on_each_pair's_order": {"agree": 3, "disagree": 0}, "mean_difference": 0.0567, "mean_absolute_difference_as_percent_of_the_mean_size": 12.0, "mean_absolute_difference_in_changes_between_members_as_percent_of_their_mean_size": 20.8}, "RPBE-D3 against r²SCAN+rVV10": {"on_each_member's_sign": {"agree": 3, "disagree": 0}, "on_each_pair's_order": {"agree": 2, "disagree": 0, "too_close_to_tell": 1}, "mean_difference": 0.217, "mean_absolute_difference_as_percent_of_the_mean_size": 34.0, "mean_absolute_difference_in_changes_between_members_as_percent_of_their_mean_size": 31.9}, "HSE06-D3 against r²SCAN+rVV10": {"on_each_member's_sign": {"agree": 3, "disagree": 0}, "on_each_pair's_order": {"agree": 3, "disagree": 0}, "mean_difference": 0.153, "mean_absolute_difference_as_percent_of_the_mean_size": 24.1, "mean_absolute_difference_in_changes_between_members_as_percent_of_their_mean_size": 19.4}, "ωB97M-V against r²SCAN+rVV10": {"on_each_member's_sign": {"agree": 3, "disagree": 0}, "on_each_pair's_order": {"agree": 3, "disagree": 0}, "mean_difference": 0.103, "mean_absolute_difference_as_percent_of_the_mean_size": 16.2, "mean_absolute_difference_in_changes_between_members_as_percent_of_their_mean_size": 37.5}}}]}